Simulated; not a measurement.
{"material": "Fm-3m TaN(100) on Fm-3m BaS(100)", "family": "metals on semiconductors and insulators", "design": {"substrate": "BaS", "film": "TaN Fm-3m", "fit": 1}, "method": "One abrupt interface between two stoichiometric slabs in vacuum, at 0 K, with the film strained to the substrate. Indices are on the axes of each space group's standard setting. Each crystal was relaxed beforehand in r²SCAN+rVV10 in VASP. The learned potential PET-MAD ranked its faces and endings, and with D3 chose the arrangement, and but for magnetic metals and some other magnets set the film's thinning and inner displacements and each slab's far face, which DFT holds as they are. r²SCAN+rVV10 in our DFT code (PAW, 480 eV, dipole correction) relaxed up to 6 Å on each side of the interface, and the same atoms of each slab alone, for up to three pairs of endings. The values are those of the pair with the highest work of separation less the cost of its two cuts, which is the potential's less what the bare slabs gain in DFT. Band edges are those of the unstrained bulk crystals in HSE06, plus any spin–orbit shift from r²SCAN in VASP, lined up by the atoms' potentials in each slab's middle, and followed to the interface along any field there.", "check_against_measurements": {"summary": "The barriers were compared with published measurements on 249 pairs, whatever face was measured and with a pair's two barriers related by its measured gap, and were 0.45 eV off for electrons and 0.53 for holes (root mean square), with the largest misses on wide gaps. Their differences between two substrates under one metal beat predicting none, though for electrons only narrowly without the gaps of over 5 eV, but those between two metals on one substrate didn't: they were 0.44 eV off against 0.38, though 70% of those measured at 0.2 eV or more had the right sign. The works were compared with those of 62 pairs, mostly from liquid drops on ceramics or glass and then raised by 28% (the median by which the solid metals' calculated surface energies exceed their liquids' measured surface tensions), and were 0.76 J/m² too high on average, most of all on nitrides, SiC and diamond, and their differences were worse than predicting none (1.04 against 0.54 J/m²). The dipole is unchecked. Where two metals' barriers were calculated to differ by 0.65 eV or more, the measured difference was typically a third of that, so a ranking of metals is the calculation's, and may not hold in real contacts. The 25 electron barriers that were calculated at 0.6 eV or less, with 1.5 eV or more for holes, were 0.5 eV too low on average. About a fifth of the library was added after this comparison: most of its magnets, ordered alloys and semimetals, every crystal of over 24 atoms, and those with Pr, Nd or a noble gas. Eleven electron barriers with those metals, seven of them Cr's, were then 0.77 eV off, or 0.43 without Cr on BN, which was 2.2 eV too low. Three more were stopped unfinished.", "properties": {"electron barrier": {"bar": "missed, with an error in a change of substrate of 0.63 eV, against a bar of 0.40 and 1.31 for predicting no change", "least_change_taken_as_resolved": "0.65 eV"}, "hole barrier": {"bar": "missed, with an error in a change of substrate of 0.80 eV, against a bar of 0.40 and 1.71 for predicting no change", "least_change_taken_as_resolved": "0.8 eV"}}, "failed": {"a barrier's change between two metals on one substrate": "an error of 0.44 eV, against a bar of 0.40 and 0.38 for predicting no change", "work of separation": "an error in a change of 1.04 J/m², against a bar of 0.45 and 0.54 for predicting no change"}}, "known_limit": "Against measurements of liquid metals on crystals with a gap, this method's works of separation did worse than predicting no change. They are those of ideal, clean faces, and can be many times the measured ones, above all on diamond, SiC and nitrides. Our DFT code often warns that a k-mesh, which is shifted off Γ, lacks the crystal's symmetry. For 107 bulk crystals with that warning, the HSE06 gaps were within 0.1 eV of VASP's. Its effect on the slabs is untested.", "warnings": ["Nothing tests how far the two crystals would react in time, or whether this interface could be grown. Other faces, endings or oxygen contents can give very different values."], "caution": "Some of these results are doubtful; see the notes after them.", "substrate": {"formula": "BaS", "space_group": "Fm-3m", "lattice_lengths_A": [6.388, 6.388, 6.388], "face": "(100)", "cells_in_the_ending": 1, "outer_planes_before_relaxing": "BaS, BaS at 3.2 Å", "on_the_relaxed_bare_face": "each element's outermost atom lies at a depth of 0.0 Å for Ba and 0.0 Å for S", "hse06_gap_eV": 3.07, "r2scan_rvv10_gap_without_spin_orbit_coupling_eV": 2.5, "spin_orbit_coupling_included": true, "bare_ionisation_energy_eV": 4.93, "bare_electron_affinity_eV": 1.86}, "film": {"formula": "TaN", "space_group": "Fm-3m", "lattice_lengths_A": [4.389, 4.389, 4.389], "face": "(100)", "cells_in_the_ending": 1, "outer_planes_before_relaxing": "TaN, TaN at 2.2 Å", "on_the_relaxed_bare_face": "each element's outermost atom lies at a depth of 0.0 Å for N and 0.3 Å for Ta", "note": "The lattice lengths are the unstrained crystal's, and the bare levels the strained film's.", "bare_work_function_eV": 2.88}, "fit": "2 cells of TaN(100) on 1 of BaS(100), with [010] along [011], in 20.4 Å² and 36 atoms; the film is strained by +2.9% and +2.9% in the plane and −0.9% along its normal", "values": {"electron_barrier_eV": 0.11, "hole_barrier_eV": 2.95, "work_of_separation_J_per_m2": 0.87, "shortest_distance_across_A": 2.81, "interface_dipole_eV": 0.9}, "standard_errors": {"electron_barrier_eV": 0.2, "hole_barrier_eV": 0.2, "interface_dipole_eV": 0.2}, "definitions": {"electron_barrier_eV": "The substrate's conduction edge less the Fermi level.", "hole_barrier_eV": "The Fermi level less the substrate's valence edge.", "work_of_separation_J_per_m2": "The energy to part the interface into two relaxed slabs, with the film still strained.", "shortest_distance_across_A": "The shortest distance between an atom of the substrate and one of the film.", "interface_dipole_eV": "How far joining raises the film's levels against the substrate's, from where a common vacuum level puts them.", "standard_errors": "Rough allowances for tied endings, a field in a slab, charge in r²SCAN's bands or a semimetal's gap on the k-mesh. They aren't statistical, and leave out the method's own error."}, "search": ["the learned potential PET-MAD, with D3's dispersion, relaxed 32 placings, and has a work of separation of 0.94 J/m² for this one", "BaS ends, before relaxing and in one cell of its face, in BaS, BaS at 3.2 Å", "TaN ends, before relaxing and in one cell of its face, in TaN, TaN at 2.2 Å"], "other_endings": [], "bonding": "shortest distance across 2.81 Å (Ta–S, the film's atom first); contacts within 1.17 times their covalent radii and 0.7 Å of both atoms' shortest: Ta–S 4.9 per nm² at 2.81 Å, N–Ba 4.9 per nm² at 3.15 Å, Ta–Ba 4.9 per nm² at 3.20 Å", "structure": {"cell_A": [[4.517, 0.0, 0.0], [0.0, 4.517, 0.0], [0.0, 0.0, 43.2]], "symbols": "Ba S Ba S Ba S Ba S Ba S Ba S Ta N Ta N Ta N Ta N Ta N Ta N Ta N Ta N Ta N Ta N Ta N Ta N", "substrate_atoms": 12, "positions_from_the_learned_potential_A": [[2.26, 2.26, 6.78], [0.0, 0.0, 6.78], [0.0, 0.0, 9.92], [2.26, 2.26, 9.91], [2.26, 2.26, 13.13], [0.0, 0.0, 13.13], [0.0, 0.0, 16.32], [2.26, 2.26, 16.32], [2.25, 2.25, 19.5], [4.51, 4.51, 19.52], [4.5, 4.44, 22.57], [2.23, 2.34, 22.77], [2.02, 0.45, 36.11], [2.03, 2.72, 36.42], [2.2, 2.83, 34.17], [2.21, 0.58, 34.04], [1.99, 0.39, 31.9], [1.97, 2.63, 31.96], [2.24, 2.56, 29.75], [2.25, 0.27, 29.78], [2.04, 0.59, 27.62], [2.06, 2.88, 27.59], [2.22, 2.59, 25.45], [2.17, 0.4, 25.42], [4.28, 2.71, 36.11], [4.29, 0.46, 36.42], [4.46, 0.57, 34.17], [4.47, 2.84, 34.04], [4.25, 2.65, 31.9], [4.23, 0.37, 31.96], [4.51, 0.6, 29.8], [4.52, 2.88, 29.78], [4.31, 2.59, 27.61], [4.28, 0.26, 27.69], [4.44, 0.61, 25.69], [4.46, 2.81, 25.4]], "relaxed_positions_A": [[2.26, 2.26, 6.78], [0.0, 0.0, 6.78], [0.0, 0.0, 9.92], [2.26, 2.26, 9.91], [2.26, 2.26, 13.13], [0.0, 0.0, 13.13], [0.0, 0.0, 16.32], [2.26, 2.26, 16.32], [2.26, 2.22, 19.51], [4.52, 4.49, 19.51], [4.55, 4.35, 22.62], [2.26, 2.25, 22.72], [1.98, 0.48, 36.1], [2.0, 2.75, 36.41], [2.17, 2.86, 34.16], [2.17, 0.61, 34.03], [1.96, 0.42, 31.89], [1.94, 2.66, 31.96], [2.31, 2.63, 29.77], [2.2, 0.37, 29.77], [2.08, 0.63, 27.61], [2.07, 2.93, 27.62], [2.18, 2.61, 25.5], [2.14, 0.4, 25.4], [4.24, 2.74, 36.1], [4.26, 0.49, 36.41], [4.43, 0.6, 34.16], [4.43, 2.87, 34.03], [4.21, 2.68, 31.89], [4.19, 0.4, 31.96], [4.46, 0.63, 29.82], [4.56, 2.87, 29.77], [4.31, 2.63, 27.61], [4.35, 0.3, 27.7], [4.39, 0.66, 25.7], [4.42, 2.85, 25.39]], "largest_force_eV_per_A": 0.055}, "notes_on_the_results": {"warnings": ["The Fermi level has reached r²SCAN's own conduction band, whose carriers hold it back, so the barriers are less sure. The edges are read just behind the relaxed atoms."]}, "run_times": ["structure search with the learned potential PET-MAD and D3 (36 atoms): 90 s on 16 vCPUs (AMD EPYC).", "r²SCAN+rVV10 potentials and edges of a bulk crystal in our DFT code (2 atoms): 5 s on 16 vCPUs (AMD EPYC).", "HSE06 band edges of a bulk crystal in our DFT code (2 atoms): 8 s on 16 vCPUs (AMD EPYC).", "r²SCAN+rVV10 relaxation of a slab in our DFT code, 3 runs (12 to 36 atoms): 13 to 122 s each on 16 vCPUs (AMD EPYC).", "r²SCAN+rVV10 single point of a slab in our DFT code, 3 runs (12 to 36 atoms): 25 to 80 s each on 16 vCPUs (AMD EPYC)."]}